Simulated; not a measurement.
{"series": "On metals with an adatom, a metal atom takes 2 CO", "what_changes": "the surface", "about": "These values are gathered from the members' own records, and the series may have further members that aren't given here. A pair of members is compared in the methods that have both. The methods disagree on it if two put it in opposite orders, each by more than any stated margin, and it's otherwise too close to tell if one is within that margin. Signs are counted likewise. A percentage is null where the mean size is within the margin. Agreement between methods doesn't show that they're right.", "quantities": [{"quantity": "the energy to take up the last ligand, in eV", "methods_and_checks": ["A model of a step in thermal atomic layer etching. Materials and reagents are varied systematically, so this pair needn't be a known or workable etch. Each value is the energy of its equation's right side less the left, so a large positive one is a very unfavourable step. What isn't in square brackets is a gas. Each gas is the one written molecule, though some would condense or form dimers, as those of Al and Ga do strongly. Plane-wave PAW DFT, with no zero-point terms. Learned potentials proposed the structures, r²SCAN+rVV10 converged them, and any other method is a single point on those. RPBE has no dispersion term, so can put a state that dispersion binds, as it does a large adsorbed molecule, far too high. This sort of step hasn't been checked against measurements on surfaces."], "members": [{"member": "Co(0001) with an adatom", "note": "[Co with 1 CO] + CO → [Co with 2 CO]. No carbonyl was checked against measurements, and these methods may all bind CO far too strongly. The hybrids bind two CO to gaseous CoCl₂, NiCl₂ and CuCl 24 to 59% more weakly than r²SCAN+rVV10 does. With 1 CO, a ligand lies over 0.3 Å nearer to a terrace atom than to the adatom, but still has a bond to both. With 1 CO, a CO is bound side-on, by its O too. With 2 CO, a CO is bound side-on, by its O too.", "r²SCAN+rVV10": -2.12, "rev-vdW-DF2": -1.99, "RPBE": -1.33}, {"member": "Mo(110) with an adatom", "note": "[Mo with 1 CO] + CO → [Mo with 2 CO]. No carbonyl was checked against measurements, and these methods may all bind CO far too strongly. The hybrids bind two CO to gaseous CoCl₂, NiCl₂ and CuCl 24 to 59% more weakly than r²SCAN+rVV10 does. The surface has reduced one CO or more, by their Bader charges. With 1 CO, a CO is bound side-on, by its O too. With 2 CO, a ligand lies over 0.3 Å nearer to a terrace atom than to the adatom, but still has a bond to both. With 2 CO, a CO is bound side-on, by its O too.", "r²SCAN+rVV10": -3.09, "rev-vdW-DF2": -2.84, "RPBE": -2.09}, {"member": "Ni(111) with an adatom", "note": "[Ni with 1 CO] + CO → [Ni with 2 CO]. No carbonyl was checked against measurements, and these methods may all bind CO far too strongly. The hybrids bind two CO to gaseous CoCl₂, NiCl₂ and CuCl 24 to 59% more weakly than r²SCAN+rVV10 does. With 1 CO, a CO is bound side-on, by its O too. With 2 CO, a CO is bound side-on, by its O too.", "r²SCAN+rVV10": -2.25, "rev-vdW-DF2": -2.14, "RPBE": -1.48}, {"member": "Ru(0001) with an adatom", "note": "[Ru with 1 CO] + CO → [Ru with 2 CO]. No carbonyl was checked against measurements, and these methods may all bind CO far too strongly. The hybrids bind two CO to gaseous CoCl₂, NiCl₂ and CuCl 24 to 59% more weakly than r²SCAN+rVV10 does. With 2 CO, a ligand lies over 0.3 Å nearer to a terrace atom than to the adatom, but still has a bond to both. Its own record lists a doubt.", "r²SCAN+rVV10": -2.12, "rev-vdW-DF2": -1.95, "RPBE": -1.6}, {"member": "W(110) with an adatom", "note": "[W with 1 CO] + CO → [W with 2 CO]. No carbonyl was checked against measurements, and these methods may all bind CO far too strongly. The hybrids bind two CO to gaseous CoCl₂, NiCl₂ and CuCl 24 to 59% more weakly than r²SCAN+rVV10 does. The surface has reduced one CO or more, by their Bader charges. With 1 CO, a CO is bound side-on, by its O too. With 2 CO, a ligand lies over 0.3 Å nearer to a terrace atom than to the adatom, but still has a bond to both. With 2 CO, a CO is bound side-on, by its O too. By a learned potential, the surface with 1 CO on its W atom is metastable by about 1.5 eV.", "r²SCAN+rVV10": -3.21, "rev-vdW-DF2": -2.99, "RPBE": -2.28}], "agreement": {"margin": 0.03, "rev-vdW-DF2 against r²SCAN+rVV10": {"on_each_member's_sign": {"agree": 5, "disagree": 0}, "on_each_pair's_order": {"agree": 9, "disagree": 0, "too_close_to_tell": 1}, "mean_difference": 0.176, "mean_absolute_difference_as_percent_of_the_mean_size": 6.9, "mean_absolute_difference_in_changes_between_members_as_percent_of_their_mean_size": 11.7}, "RPBE against r²SCAN+rVV10": {"on_each_member's_sign": {"agree": 5, "disagree": 0}, "on_each_pair's_order": {"agree": 8, "disagree": 1, "too_close_to_tell": 1}, "mean_difference": 0.802, "mean_absolute_difference_as_percent_of_the_mean_size": 31.4, "mean_absolute_difference_in_changes_between_members_as_percent_of_their_mean_size": 35.6}}}, {"quantity": "the energy for the atom to leave with its ligands, in eV", "methods_and_checks": ["A model of a step in thermal atomic layer etching. Materials and reagents are varied systematically, so this pair needn't be a known or workable etch. Each value is the energy of its equation's right side less the left, so a large positive one is a very unfavourable step. What isn't in square brackets is a gas. Each gas is the one written molecule, though some would condense or form dimers, as those of Al and Ga do strongly. Plane-wave PAW DFT, with no zero-point terms. Learned potentials proposed the structures, r²SCAN+rVV10 converged them, and any other method is a single point on those. RPBE has no dispersion term, so can put a state that dispersion binds, as it does a large adsorbed molecule, far too high. This sort of step hasn't been checked against measurements on surfaces."], "members": [{"member": "Co(0001) with an adatom", "note": "[Co with 2 CO] → [flat surface] + Co(CO)₂. No carbonyl was checked against measurements, and these methods may all bind CO far too strongly. The hybrids bind two CO to gaseous CoCl₂, NiCl₂ and CuCl 24 to 59% more weakly than r²SCAN+rVV10 does. With 2 CO, a CO is bound side-on, by its O too.", "r²SCAN+rVV10": 4.24, "rev-vdW-DF2": 3.66, "RPBE": 2.24}, {"member": "Mo(110) with an adatom", "note": "[Mo with 2 CO] → [flat surface] + Mo(CO)₂. No carbonyl was checked against measurements, and these methods may all bind CO far too strongly. The hybrids bind two CO to gaseous CoCl₂, NiCl₂ and CuCl 24 to 59% more weakly than r²SCAN+rVV10 does. With 2 CO, a ligand lies over 0.3 Å nearer to a terrace atom than to the adatom, but still has a bond to both. The surface has reduced one CO or more, by their Bader charges. With 2 CO, a CO is bound side-on, by its O too.", "r²SCAN+rVV10": 7.72, "rev-vdW-DF2": 7.4, "RPBE": 5.62}, {"member": "Ni(111) with an adatom", "note": "[Ni with 2 CO] → [flat surface] + Ni(CO)₂. No carbonyl was checked against measurements, and these methods may all bind CO far too strongly. The hybrids bind two CO to gaseous CoCl₂, NiCl₂ and CuCl 24 to 59% more weakly than r²SCAN+rVV10 does. With 2 CO, a CO is bound side-on, by its O too.", "r²SCAN+rVV10": 3.26, "rev-vdW-DF2": 2.81, "RPBE": 1.4}, {"member": "Ru(0001) with an adatom", "note": "[Ru with 2 CO] → [flat surface] + Ru(CO)₂. No carbonyl was checked against measurements, and these methods may all bind CO far too strongly. The hybrids bind two CO to gaseous CoCl₂, NiCl₂ and CuCl 24 to 59% more weakly than r²SCAN+rVV10 does. With 2 CO, a ligand lies over 0.3 Å nearer to a terrace atom than to the adatom, but still has a bond to both. Its own record lists a doubt.", "r²SCAN+rVV10": 4.58, "rev-vdW-DF2": 4.58, "RPBE": 3.19}, {"member": "W(110) with an adatom", "note": "[W with 2 CO] → [flat surface] + W(CO)₂. No carbonyl was checked against measurements, and these methods may all bind CO far too strongly. The hybrids bind two CO to gaseous CoCl₂, NiCl₂ and CuCl 24 to 59% more weakly than r²SCAN+rVV10 does. With 2 CO, a ligand lies over 0.3 Å nearer to a terrace atom than to the adatom, but still has a bond to both. The surface has reduced one CO or more, by their Bader charges. With 2 CO, a CO is bound side-on, by its O too.", "r²SCAN+rVV10": 8.9, "rev-vdW-DF2": 8.53, "RPBE": 6.79}], "agreement": {"margin": 0.03, "rev-vdW-DF2 against r²SCAN+rVV10": {"on_each_member's_sign": {"agree": 5, "disagree": 0}, "on_each_pair's_order": {"agree": 10, "disagree": 0}, "mean_difference": -0.344, "mean_absolute_difference_as_percent_of_the_mean_size": 6.0, "mean_absolute_difference_in_changes_between_members_as_percent_of_their_mean_size": 8.7}, "RPBE against r²SCAN+rVV10": {"on_each_member's_sign": {"agree": 5, "disagree": 0}, "on_each_pair's_order": {"agree": 10, "disagree": 0}, "mean_difference": -1.89, "mean_absolute_difference_as_percent_of_the_mean_size": 33.0, "mean_absolute_difference_in_changes_between_members_as_percent_of_their_mean_size": 11.4}}}, {"quantity": "the energy of the whole removal from this site, in eV", "methods_and_checks": ["A model of a step in thermal atomic layer etching. Materials and reagents are varied systematically, so this pair needn't be a known or workable etch. Each value is the energy of its equation's right side less the left, so a large positive one is a very unfavourable step. What isn't in square brackets is a gas. Each gas is the one written molecule, though some would condense or form dimers, as those of Al and Ga do strongly. Plane-wave PAW DFT, with no zero-point terms. Learned potentials proposed the structures, r²SCAN+rVV10 converged them, and any other method is a single point on those. RPBE has no dispersion term, so can put a state that dispersion binds, as it does a large adsorbed molecule, far too high. This sort of step hasn't been checked against measurements on surfaces."], "members": [{"member": "Co(0001) with an adatom", "note": "[surface] + 2 CO → [flat surface] + Co(CO)₂. No carbonyl was checked against measurements, and these methods may all bind CO far too strongly. The hybrids bind two CO to gaseous CoCl₂, NiCl₂ and CuCl 24 to 59% more weakly than r²SCAN+rVV10 does.", "r²SCAN+rVV10": 0.22, "rev-vdW-DF2": -0.09, "RPBE": -0.22}, {"member": "Mo(110) with an adatom", "note": "[surface] + 2 CO → [flat surface] + Mo(CO)₂. No carbonyl was checked against measurements, and these methods may all bind CO far too strongly. The hybrids bind two CO to gaseous CoCl₂, NiCl₂ and CuCl 24 to 59% more weakly than r²SCAN+rVV10 does.", "r²SCAN+rVV10": 2.21, "rev-vdW-DF2": 2.36, "RPBE": 1.9}, {"member": "Ni(111) with an adatom", "note": "[surface] + 2 CO → [flat surface] + Ni(CO)₂. No carbonyl was checked against measurements, and these methods may all bind CO far too strongly. The hybrids bind two CO to gaseous CoCl₂, NiCl₂ and CuCl 24 to 59% more weakly than r²SCAN+rVV10 does.", "r²SCAN+rVV10": -0.96, "rev-vdW-DF2": -1.09, "RPBE": -1.21}, {"member": "Ru(0001) with an adatom", "note": "[surface] + 2 CO → [flat surface] + Ru(CO)₂. No carbonyl was checked against measurements, and these methods may all bind CO far too strongly. The hybrids bind two CO to gaseous CoCl₂, NiCl₂ and CuCl 24 to 59% more weakly than r²SCAN+rVV10 does. Its own record lists a doubt.", "r²SCAN+rVV10": 0.49, "rev-vdW-DF2": 0.78, "RPBE": 0.19}, {"member": "W(110) with an adatom", "note": "[surface] + 2 CO → [flat surface] + W(CO)₂. No carbonyl was checked against measurements, and these methods may all bind CO far too strongly. The hybrids bind two CO to gaseous CoCl₂, NiCl₂ and CuCl 24 to 59% more weakly than r²SCAN+rVV10 does.", "r²SCAN+rVV10": 3.29, "rev-vdW-DF2": 3.39, "RPBE": 2.94}], "agreement": {"margin": 0.03, "rev-vdW-DF2 against r²SCAN+rVV10": {"on_each_member's_sign": {"agree": 4, "disagree": 1}, "on_each_pair's_order": {"agree": 10, "disagree": 0}, "mean_difference": 0.02, "mean_absolute_difference_as_percent_of_the_mean_size": 13.7, "mean_absolute_difference_in_changes_between_members_as_percent_of_their_mean_size": 14.1}, "RPBE against r²SCAN+rVV10": {"on_each_member's_sign": {"agree": 4, "disagree": 1}, "on_each_pair's_order": {"agree": 10, "disagree": 0}, "mean_difference": -0.33, "mean_absolute_difference_as_percent_of_the_mean_size": 23.0, "mean_absolute_difference_in_changes_between_members_as_percent_of_their_mean_size": 4.1}}}, {"quantity": "the energy of the whole removal from the bulk crystal, in eV", "methods_and_checks": ["A model of a step in thermal atomic layer etching. Materials and reagents are varied systematically, so this pair needn't be a known or workable etch. Each value is the energy of its equation's right side less the left, so a large positive one is a very unfavourable step. What isn't in square brackets is a gas. Each gas is the one written molecule, though some would condense or form dimers, as those of Al and Ga do strongly. Plane-wave PAW DFT, with no zero-point terms. Learned potentials proposed the structures, r²SCAN+rVV10 converged them, and any other method is a single point on those. RPBE has no dispersion term, so can put a state that dispersion binds, as it does a large adsorbed molecule, far too high. This sort of step hasn't been checked against measurements on surfaces."], "members": [{"member": "Co(0001) with an adatom", "note": "[Co's share of the crystal] + 2 CO → Co(CO)₂. No carbonyl was checked against measurements, and these methods may all bind CO far too strongly. The hybrids bind two CO to gaseous CoCl₂, NiCl₂ and CuCl 24 to 59% more weakly than r²SCAN+rVV10 does. It doesn't depend on the face.", "r²SCAN+rVV10": 1.07, "rev-vdW-DF2": 0.99, "RPBE": 0.63}, {"member": "Mo(110) with an adatom", "note": "[Mo's share of the crystal] + 2 CO → Mo(CO)₂. No carbonyl was checked against measurements, and these methods may all bind CO far too strongly. The hybrids bind two CO to gaseous CoCl₂, NiCl₂ and CuCl 24 to 59% more weakly than r²SCAN+rVV10 does. It doesn't depend on the face.", "r²SCAN+rVV10": 3.14, "rev-vdW-DF2": 3.24, "RPBE": 2.67}, {"member": "Ni(111) with an adatom", "note": "[Ni's share of the crystal] + 2 CO → Ni(CO)₂. No carbonyl was checked against measurements, and these methods may all bind CO far too strongly. The hybrids bind two CO to gaseous CoCl₂, NiCl₂ and CuCl 24 to 59% more weakly than r²SCAN+rVV10 does. It doesn't depend on the face.", "r²SCAN+rVV10": 0.34, "rev-vdW-DF2": 0.05, "RPBE": -0.22}, {"member": "Ru(0001) with an adatom", "note": "[Ru's share of the crystal] + 2 CO → Ru(CO)₂. No carbonyl was checked against measurements, and these methods may all bind CO far too strongly. The hybrids bind two CO to gaseous CoCl₂, NiCl₂ and CuCl 24 to 59% more weakly than r²SCAN+rVV10 does. It doesn't depend on the face. Its own record lists a doubt.", "r²SCAN+rVV10": 2.22, "rev-vdW-DF2": 2.51, "RPBE": 1.78}, {"member": "W(110) with an adatom", "note": "[W's share of the crystal] + 2 CO → W(CO)₂. No carbonyl was checked against measurements, and these methods may all bind CO far too strongly. The hybrids bind two CO to gaseous CoCl₂, NiCl₂ and CuCl 24 to 59% more weakly than r²SCAN+rVV10 does. It doesn't depend on the face.", "r²SCAN+rVV10": 4.47, "rev-vdW-DF2": 4.38, "RPBE": 3.88}], "agreement": {"margin": 0.03, "rev-vdW-DF2 against r²SCAN+rVV10": {"on_each_member's_sign": {"agree": 5, "disagree": 0}, "on_each_pair's_order": {"agree": 10, "disagree": 0}, "mean_difference": -0.014, "mean_absolute_difference_as_percent_of_the_mean_size": 7.6, "mean_absolute_difference_in_changes_between_members_as_percent_of_their_mean_size": 13.1}, "RPBE against r²SCAN+rVV10": {"on_each_member's_sign": {"agree": 4, "disagree": 1}, "on_each_pair's_order": {"agree": 10, "disagree": 0}, "mean_difference": -0.5, "mean_absolute_difference_as_percent_of_the_mean_size": 22.2, "mean_absolute_difference_in_changes_between_members_as_percent_of_their_mean_size": 4.1}}}]}